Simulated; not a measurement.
{"formula": "CaAu2S2", "space_group": "I4_1/amd", "property": "infrared spectrum", "method": {"name": "r²SCAN, from the harmonic vibrations at Γ and the Born charges", "program": "dft", "known_error": "In our tests of r²SCAN on 200 measured infrared and Raman lines of 41 crystals, half of the frequencies were within 1.6% and nine in ten within 7%, soft ones worst, but no intensity was compared with a measurement."}, "notes": ["Only a few kinds of bond are examined in naming a mode's motion, so it may also stretch others.", "The lines are at their harmonic, transverse frequencies. Stability away from Γ wasn't calculated. Intensities are areas, averaged over directions and for a mole of the formula as it's written. A relative one has the largest as 100, and is null where symmetry forbids the line. Brackets give the direction of the field that is absorbed. Only the main shares of the kinetic energy are given.", "The values leave out spin–orbit coupling.", "The remaining notes are on the crystal's structure and ground state.", "The gap in r²SCAN is typically 20 to 30% too narrow, by our tests.", "With spin–orbit coupling a gap in r²SCAN is usually too narrow, so it needn't be nearer the real one than the gap without."], "caution": "Some of these results are doubtful; see the notes after them.", "structure": {"origin_choice": 2, "cell": {"a": 6.012, "c": 12.358}, "sites": [["Ca", "4a", 0, 0.75, 0.125], ["Au", "8d", 0, 0, 0.5], ["S", "8e", 0, 0.25, 0.1069]], "relaxed_in": "r²SCAN", "starting_structure": "a guess, made by putting other elements into another crystal's structure, and relaxing or resizing it with learned potentials"}, "values": {"infrared_active_lines": 8, "strongest_line_cm-1": 158, "its_intensity_km_per_mol": 387, "total_intensity_km_per_mol": 1214, "highest_polar_longitudinal_frequency_cm-1": 378, "lines": [{"frequency_cm-1": 40, "symmetry": "Eu (⊥ c)", "relative_intensity": 2, "raman_active": false, "kinetic_energy": "Au 91%"}, {"frequency_cm-1": 47, "symmetry": "B1u", "relative_intensity": null, "raman_active": false, "kinetic_energy": "Au 100%"}, {"frequency_cm-1": 47, "symmetry": "A1u", "relative_intensity": null, "raman_active": false, "kinetic_energy": "Au 100%"}, {"frequency_cm-1": 50, "symmetry": "B2u", "relative_intensity": null, "raman_active": false, "kinetic_energy": "Au 95%"}, {"frequency_cm-1": 65, "symmetry": "Eu (⊥ c)", "relative_intensity": 2, "raman_active": false, "kinetic_energy": "Au 85%"}, {"frequency_cm-1": 74, "symmetry": "A2u (∥ c)", "relative_intensity": 0, "raman_active": false, "kinetic_energy": "Au 84%"}, {"frequency_cm-1": 75, "symmetry": "Eu (⊥ c)", "relative_intensity": 40, "raman_active": false, "kinetic_energy": "Ca 68%, Au 23%"}, {"frequency_cm-1": 76, "symmetry": "Eg", "relative_intensity": null, "raman_active": true, "kinetic_energy": "Ca 58%, S 42%"}, {"frequency_cm-1": 87, "symmetry": "B2u", "relative_intensity": null, "raman_active": false, "kinetic_energy": "Au 86%"}, {"frequency_cm-1": 140, "symmetry": "Eg", "relative_intensity": null, "raman_active": true, "kinetic_energy": "S 58%, Ca 42%"}, {"frequency_cm-1": 154, "symmetry": "A2u (∥ c)", "relative_intensity": 55, "raman_active": false, "kinetic_energy": "Ca 82%, Au 18%"}, {"frequency_cm-1": 158, "symmetry": "Eu (⊥ c)", "relative_intensity": 100, "raman_active": false, "kinetic_energy": "S 81%, Ca 17%"}, {"frequency_cm-1": 163, "symmetry": "B1g", "relative_intensity": null, "raman_active": true, "kinetic_energy": "Ca 98%"}, {"frequency_cm-1": 291, "symmetry": "Eg", "relative_intensity": null, "raman_active": true, "kinetic_energy": "S 100%", "motion": "stretches Au–S"}, {"frequency_cm-1": 314, "symmetry": "Eu (⊥ c)", "relative_intensity": 28, "raman_active": false, "kinetic_energy": "S 80%, Au 20%", "motion": "stretches Au–S"}, {"frequency_cm-1": 344, "symmetry": "A2u (∥ c)", "relative_intensity": 86, "raman_active": false, "kinetic_energy": "S 79%, Au 19%", "motion": "stretches Au–S"}, {"frequency_cm-1": 350, "symmetry": "B2u", "relative_intensity": null, "raman_active": false, "kinetic_energy": "S 81%, Au 19%", "motion": "stretches Au–S"}, {"frequency_cm-1": 354, "symmetry": "A1g", "relative_intensity": null, "raman_active": true, "kinetic_energy": "S 100%", "motion": "stretches Au–S"}, {"frequency_cm-1": 373, "symmetry": "B1g", "relative_intensity": null, "raman_active": true, "kinetic_energy": "S 98%", "motion": "stretches Au–S"}]}, "ground_state": {"method": "r²SCAN", "program": "dft", "energy_above_hull_meV_per_atom": 82, "magnetic_order": "none"}, "notes_on_the_results": {"notes": ["By symmetry, the optical modes are A1g + 2B1g + 3Eg, seen in Raman spectra alone; 3A2u + 5Eu, seen in infrared spectra alone; and A1u + B1u + 3B2u, seen in neither.", "The second strongest line, at 344 cm⁻¹, is 86% as strong as the strongest, so a small error could make them change places.", "The Born charges, as means over directions and each element's atoms, are 2.89 for Ca, 0.33 for Au and −1.77 for S. A line's dipole needn't follow from the mean Born charges, since their principal values run from −0.23 to 0.91 for Au and from −2.23 to −1.44 for S."]}, "run_times": {"this_property": ["r²SCAN DFPT Γ-point phonons, permittivity and Born charges with their ground state (10 atoms, 75 k-points, further k-points of its own for the field's response): 53 s on 16 vCPUs (Intel Xeon)."]}}